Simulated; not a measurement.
{"formula": "Li2Ba2US5", "space_group": "C2/m", "property": "magnetic ordering temperature, exchange couplings and magnons", "method": {"name": "r²SCAN fit to collinear orders' energies, with a classical Monte Carlo", "program": "The DFT code and UppASD 6.0.2", "known_error": "Our tests had too few crystals with such spins to give its error."}, "notes": ["These values belong to the calculated collinear order, which may well not be the real one, and another order would have others.", "The couplings are from the energies of collinear orders, with the relaxed crystal held. 14 runs were made, in cells of up to 40 atoms. The k-meshes have 24 to 60 points.", "The Curie–Weiss temperature is much rougher than an ordering temperature, and can have the wrong sign where couplings compete.", "With the same couplings, quantum spins S would have mean-field and Curie–Weiss temperatures (S + 1)/S times as large as these classical ones.", "The remaining notes are on the crystal's structure and ground state.", "A partly filled 5f shell has several states in r²SCAN, and a calculation can end in one that is up to 0.1 eV per atom above the lowest, with another gap and another ranking of the magnetic orders.", "The ground state's moments on uranium are the spins alone, without the orbital moments that spin–orbit coupling brings. The real moments on uranium, and their order, may be quite different, or they may vanish.", "r²SCAN puts the filled 5f levels of uranium too high and the empty ones too low, so the real gap may be much wider than r²SCAN's.", "With spin–orbit coupling a gap in r²SCAN is usually too narrow, so it needn't be nearer the real one than the gap without.", "r²SCAN can choose the wrong magnetic order, or give one to a crystal that really has none."], "caution": "Some of these results are doubtful; see the notes after them.", "values": {"neel_temperature_K": null}, "structure": {"cell": {"a": 13.725, "b": 4.187, "c": 9.732, "beta": 118.3}, "sites": [["Li", "4i", 0.4287, 0, 0.6754], ["Ba", "4i", 0.1712, 0, 0.7167], ["U", "2a", 0, 0, 0], ["S", "2d", 0, 0.5, 0.5], ["S", "4i", 0.1543, 0, 0.2969], ["S", "4i", 0.395, 0, 0.0651]], "relaxed_in": "r²SCAN", "starting_structure": "a guess, made by putting other elements into another crystal's structure, and relaxing or resizing it with learned potentials"}, "ground_state": {"method": "r²SCAN", "program": "dft", "energy_above_hull_meV_per_atom": 0, "magnetic_order": "antiferromagnetic", "kind_of_order_is_decided_in_this_method": false}, "notes_on_the_results": {"notes": ["Because of the f moments of U, none of the figures below is given as a value.", "They are fitted to E = −Σ J e·e over pairs of unit vectors, so a positive J favours parallel spins. There are 4 couplings, out to 9.1 Å, which take in those of longer bonds. The fit misses the energies by 0.01 meV per spin, where those energies span 14 meV per spin. The spins are U 2.0 μB, by the orders' net moments. Spin–orbit coupling is left out, and the functional describes the f moments of U badly, so what follows may be far from the truth.", "The chief couplings in meV, each with the first atom's number of such neighbours and how their spins lie: U–U +6.73 (2 at 4.19 Å, parallel), +0.02 (4 at 7.17 Å, parallel), +0.15 (2 at 8.37 Å, parallel), −0.16 (4 at 9.10 Å, opposed).", "All of one atom's couplings add up to: U +14.5 meV. In such a sum each counts as positive where it favours this order. In the model, parallel spins lie 0.64 meV per spin above this order, with the structure held.", "In the model this order is stable against every small turn, so no spiral, canting or other order lies lower.", "In a classical Monte Carlo (UppASD) it orders at 15 K, against 56 K in mean field. Its couplings of over a twentieth of the strongest join the spins only into chains. The Monte Carlo's figure then rests on what little holds the order together, and on the shape of the sample that was simulated, so it isn't given as a value. Whether and where the real crystal orders would also depend on quantum fluctuations and on the anisotropy, which is left out. The Curie–Weiss temperature is +51 K for these classical spins.", "Magnons, by UppASD's linear spin-wave theory without anisotropy: their band is 28 meV wide, and long waves travel at 2.0 km/s in the fastest direction and 0.23 in the slowest.", "The remaining notes are on the crystal's structure and ground state.", "The magnetic order is undecided, since the lowest states are too close to rank with confidence."]}, "run_times": {"this_property": ["r²SCAN single point, 14 runs (spin-polarised): from 18 s (20 atoms, 48 k-points) to 2.2 min (40 atoms, 24 k-points) on 16 vCPUs (Intel Xeon), summing to 13 min.", "UppASD, classical Heisenberg Monte Carlo temperature scan with the model's ground state and spin waves (2 spins and 12 couplings per cell, supercells of some thousands of spins): 23 s on 16 vCPUs (AMD EPYC).", "Together these used 3.5 vCPU-hours."]}}